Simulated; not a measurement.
{"formula": "FrAs4O6Br", "space_group": "P6/mmm", "property": "band gap", "method": {"name": "HSE06, without phonons or spin–orbit coupling, but for the values that name the coupling", "program": "our DFT code", "known_error": "In our tests on crystals other than halides to which it gave 4 to 6 eV, HSE06 missed 14 measured band gaps by 0.4 eV on average, nearly always too narrow, and 28 edges of absorption by as much, either way."}, "notes": ["The change that spin–orbit coupling makes to the gap is from HSE06 made self-consistent with it.", "The remaining notes are on the crystal's structure and ground state.", "Nearly all the compounds of Fr from which the hull is built are copies of like elements' compounds, so a missing competing phase is likelier than usual."], "values": {"band_gap_eV": 4.24, "gap_type": "indirect", "valence_top_at": "M", "conduction_bottom_at": "Γ", "least_direct_gap_eV": 4.59, "least_direct_gap_at": "Γ", "band_gap_with_spin_orbit_eV": 4.21, "least_direct_gap_with_spin_orbit_eV": 4.57}, "structure": {"cell": {"a": 5.276, "c": 9.683}, "sites": [["Fr", "1a", 0, 0, 0], ["As", "4h", "1/3", "2/3", 0.3097], ["O", "6i", 0.5, 0, 0.2093], ["Br", "1b", 0, 0, 0.5]], "relaxed_in": "r²SCAN+rVV10", "starting_structure": "a guess, made by putting other elements into another crystal's structure, with its cell estimated from like compounds, by learned potentials and a fit to DFT's volumes"}, "ground_state": {"method": "r²SCAN+rVV10", "program": "our DFT code", "energy_above_hull_meV_per_atom": 0, "band_gap_eV": 3.53, "band_gap_with_spin_orbit_eV": 3.5, "magnetic_order": "none"}, "repeats": [{"of": "relaxation and ground state", "report": ["VASP relaxed FrAs₄O₆Br again in r²SCAN+rVV10, from our DFT code's structure but with its own starting spins, with VASP's own PAW files and energies of the elements. Our DFT code's values are in brackets.", "It has space group P6/mmm, with a = 5.282 Å (5.276 Å), c = 9.681 Å (9.683 Å), and no atom shifted by more than 0.005 Å within the cell.", "Formation energy: −1.439 eV per atom (−1.445).", "Volume: 19.49 Å³ per atom (19.45).", "Gap in HSE06: 4.22 eV (4.24).", "Gap in r²SCAN+rVV10: 3.46 eV (3.53).", "For the gap, VASP ran HSE06 on a coarse k-mesh. Its gap is corrected by the change in our DFT code's from that mesh to the ground state's, which is under 0.01 eV."], "run_times": {"this_calculation": ["The learned potential PET-OMat, finite-difference Hessian to precondition DFT's relaxation, 2 runs (12 atoms): 11 to 12 s each on 4 vCPUs (AMD EPYC).", "Our DFT code, HSE06 single point with band energies (12 atoms, 18 k-points, bands at 2 k-points): 15 s on 16 vCPUs (Intel Xeon)."]}}], "run_times": {"this_property": ["Our DFT code, HSE06 single point with band energies (12 atoms, 32 k-points, bands at 3 k-points): 18 s on 16 vCPUs (Intel Xeon).", "Our DFT code, HSE06 single point (12 atoms, 32 k-points): 15 s on 16 vCPUs (Intel Xeon).", "Our DFT code, HSE06+SOC single point (12 atoms, 32 k-points): 3.2 min on 32 vCPUs (Intel Xeon).", "Together these used 1.9 vCPU-hours."]}}